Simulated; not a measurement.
{"title": "Ordered monolayers of R–PO(OH)₂ (R = octyl) on bare GaN(10-10)", "method": "Plane-wave PAW DFT in VASP 6.6.1, at 0 K with no vibrations. rev-vdW-DF2 relaxed the structures, and r²SCAN+rVV10, optB88-vdW and BEEF-vdW are single points on those. The three vdW-DFs use VASP's recommended PAW datasets at 500 eV, and r²SCAN+rVV10 harder ones at 600 eV. The single points have real-space projectors, a dipole correction and on a metal a finer mesh of k-points than the relaxations. Smearing is Gaussian, of 0.15 eV on a metal and otherwise 0.03, and energies are extrapolated to none. At each density, rigid molecules with extended chains were packed from random starts, the learned potential PET-MAD-S with D3 relaxed and varied the best of those, and DFT relaxed the lowest few. The free molecule is the lowest of up to four conformers, with its chain extended. A second search on the potential began from the lowest arrangements of the heads and their protons that it had found with ethyl tails.", "known_errors": "This kind of calculation missed our marks against measured monolayers, each of which was compared at its measured density, or else at the one with the lowest energy per molecule. For 33 layers the change of work function was off by 0.5 to 0.6 eV (69 to 87%, by the functional), mostly too negative, which is about as poor as guessing one value. Only 8 of those were measured from a clean face, and there rev-vdW-DF2 was off by 0.4 eV (56%). The tilts of 22 were off by 23° (109%), mostly too large. The thicknesses of 13 were off by 18%, and the densities of 18 by 19%, both mostly too small. The energies are unchecked. A second, harder search of 55 random layers found a packing over 0.1 eV lower for 3 of them, by up to 0.3 eV (16%). It moved their changes of work function, which depend strongly on the packing, by about 0.14 eV (12%) on average, and by up to 1.6 eV. Finer k-points moved 16 layers' energies by at most 0.02 eV (0.3% on average). The layer is a perfect crystal with at most three molecules in its cell, on a flat face. So small a cell can space the heads unevenly, which overstates a layer's crowding. A real layer has disordered chains, domains and pinholes, and may rebuild the face, as thiolates do on Cu, Ag and Au by binding adatoms. The search started from the stated form of the head, with acidic protons free to move, so another form may be lower. No barrier to forming the layer, or to its falling apart, was calculated. The energies leave out the entropy that a gas loses on binding, and any solvent, so they don't by themselves say which density forms. ", "face": {"name": "bare GaN(10-10)", "made": "The slab was cut from the bulk crystal, with 4 bilayers and a bare, relaxed back. The lowest 2 are held. It keeps the lattice constants of r²SCAN+rVV10, and was relaxed again in each layer's own cell."}, "molecule": {"formula": "C₈H₁₉O₃P", "smiles": "OP(=O)(O)CCCCCCCC", "R": "octyl"}, "equation": "R–PO(OH)₂ → RPO₃H* + H*", "notation": "* marks what is on the face, and a negative energy is downhill from the clean face and the gas. The H* is on one of the face's anions. A tilt is from the face's normal, and the thickness runs from the clean face's highest atom to each molecule's highest, both other than H, and is averaged over the cell's molecules. The change of work function is that of the vacuum level over the face, against that under the slab. It leaves out band bending.", "layers": [{"molecules_per_nm²": 4.06, "area_per_molecule_Å²": 24.7, "molecules_in_the_cell": 2, "k_points": "2×3", "energy_of_the_equation_per_molecule_eV": {"rev-vdW-DF2": -4.84, "r²SCAN+rVV10": -5.2, "optB88-vdW": -5.29, "BEEF-vdW": -4.41}, "energy_per_area_in_rev-vdW-DF2_eV_per_nm²": -19.6, "change_of_work_function_eV": {"rev-vdW-DF2": 0.43, "r²SCAN+rVV10": 0.55, "optB88-vdW": 0.46, "BEEF-vdW": 0.62}, "tilt_of_each_tail_degrees": [41, 45], "thickness_Å": 10.6, "gauche_bonds_within_the_cell's_tails": 0, "each_molecule's_bonds_to_the_face_Å": ["O–Ga 1.86", "O–Ga 1.86, O–Ga 1.86"], "packings_relaxed_with_the_potential": 480, "DFT's_other_packings_above_it_eV_per_molecule": [0.03, 0.06, 0.07], "notes_on_the_results": {"doubts": ["Protons moved as it relaxed. In each cell the molecules have given 3 to the face, where by the equation they give 2. The values are of the relaxed structure."]}}, {"molecules_per_nm²": 3.04, "area_per_molecule_Å²": 32.9, "molecules_in_the_cell": 1, "k_points": "3×3", "energy_of_the_equation_per_molecule_eV": {"rev-vdW-DF2": -5.69, "r²SCAN+rVV10": -6.14, "optB88-vdW": -6.11, "BEEF-vdW": -5.28}, "energy_per_area_in_rev-vdW-DF2_eV_per_nm²": -17.3, "change_of_work_function_eV": {"rev-vdW-DF2": 0.48, "r²SCAN+rVV10": 0.61, "optB88-vdW": 0.5, "BEEF-vdW": 0.66}, "tilt_of_each_tail_degrees": [59], "thickness_Å": 8.8, "gauche_bonds_within_the_cell's_tails": 0, "each_molecule's_bonds_to_the_face_Å": ["O–Ga 1.84, O–Ga 1.85"], "packings_relaxed_with_the_potential": 240, "DFT's_other_packings_above_it_eV_per_molecule": [0.0, 0.08], "notes_on_the_results": {"doubts": ["Protons moved as it relaxed. In each cell the molecules have given 2 to the face, where by the equation they give 1. The values are of the relaxed structure."]}}, {"molecules_per_nm²": 2.43, "area_per_molecule_Å²": 41.1, "molecules_in_the_cell": 2, "k_points": "1×3", "energy_of_the_equation_per_molecule_eV": {"rev-vdW-DF2": -5.6, "r²SCAN+rVV10": -6.02, "optB88-vdW": -6.02, "BEEF-vdW": -5.26}, "energy_per_area_in_rev-vdW-DF2_eV_per_nm²": -13.6, "change_of_work_function_eV": {"rev-vdW-DF2": 0.72, "r²SCAN+rVV10": 0.84, "optB88-vdW": 0.74, "BEEF-vdW": 0.88}, "tilt_of_each_tail_degrees": [64, 68], "thickness_Å": 7.2, "gauche_bonds_within_the_cell's_tails": 0, "each_molecule's_bonds_to_the_face_Å": ["O–Ga 1.85, O–Ga 1.87", "O–Ga 1.84, O–Ga 1.85"], "packings_relaxed_with_the_potential": 479, "DFT's_other_packings_above_it_eV_per_molecule": [0.04, 0.17], "notes_on_the_results": {"doubts": ["Protons moved as it relaxed. In each cell the molecules have given 4 to the face, where by the equation they give 2. The values are of the relaxed structure."]}}], "between_the_densities": {"molecules_per_nm²_with_the_lowest_energy_per_molecule": {"rev-vdW-DF2": 3.04, "r²SCAN+rVV10": 3.04, "optB88-vdW": 3.04, "BEEF-vdW": 3.04}, "one_density_is_within_0.05_eV_of_the_lowest_in_every_method": true, "energy_of_each_added_molecule_eV": {"from 2.43 to 3.04 per nm²": {"rev-vdW-DF2": -6.1, "r²SCAN+rVV10": -6.6, "optB88-vdW": -6.5, "BEEF-vdW": -5.4}, "from 3.04 to 4.06 per nm²": {"rev-vdW-DF2": -2.3, "r²SCAN+rVV10": -2.4, "optB88-vdW": -2.8, "BEEF-vdW": -1.8}}, "note": "An added molecule's energy is a small difference between two layers, which magnifies their errors several times."}, "structure_of_one_layer": {"molecules_per_nm²": 4.06, "cell_Å": [[-8.053, 1.516, 0.0], [-0.323, -6.063, 0.0], [0.0, 0.0, 42.0]], "atoms_Å": ["Ga -1.47 -0.62 1.25 held", "N -2.65 -5.10 1.00 held", "Ga -1.55 -3.80 1.80 held", "N -2.48 -2.09 1.88 held", "Ga -0.33 -6.04 3.78 held", "N -1.26 -4.34 3.73 held", "Ga -8.21 -1.52 4.62 held", "N -1.09 -1.32 4.65 held", "Ga -6.98 -3.78 6.51", "N -7.91 -2.07 6.49", "Ga -1.56 -3.78 7.41", "N -2.49 -2.06 7.46", "Ga -8.07 1.52 9.28", "N -1.27 -4.35 9.23", "Ga -0.16 -3.07 10.19", "N -3.90 -2.82 10.16", "Ga -7.06 -3.65 1.25 held", "N -7.91 -2.07 1.00 held", "Ga -6.81 -0.77 1.80 held", "N -7.74 0.94 1.88 held", "Ga -5.59 -3.01 3.78 held", "N -6.52 -1.31 3.73 held", "Ga -5.42 -0.00 4.62 held", "N -6.68 -4.35 4.65 held", "Ga -4.19 -2.26 6.51", "N -5.12 -0.55 6.50", "Ga -6.82 -0.76 7.43", "N -7.75 0.96 7.43", "Ga -5.60 -3.03 9.28", "N -6.52 -1.32 9.29", "Ga -5.41 -0.01 10.23", "N -1.07 -1.35 10.19", "Ga -4.27 -2.13 1.25 held", "N -5.12 -0.56 1.00 held", "Ga -4.02 0.75 1.80 held", "N -5.27 -3.61 1.88 held", "Ga -2.80 -1.50 3.78 held", "N -3.73 0.21 3.73 held", "Ga -2.95 -4.55 4.62 held", "N -3.88 -2.83 4.65 held", "Ga -1.40 -0.75 6.51", "N -2.66 -5.10 6.49", "Ga -4.34 -5.30 7.44", "N -5.28 -3.59 7.43", "Ga -2.80 -1.49 9.31", "N -3.71 0.22 9.31", "Ga -2.95 -4.50 10.21", "N -6.67 -4.38 10.13", "O -6.49 0.10 13.91", "P -5.13 0.36 13.15", "O -5.05 -0.68 11.93", "O -4.99 1.77 12.64", "C -3.88 -0.14 14.35", "C -4.18 -1.39 15.20", "C -3.09 -1.56 16.27", "C -3.31 -2.76 17.20", "C -2.17 -2.93 18.20", "C -2.35 -4.12 19.14", "C -1.16 -4.32 20.09", "C -1.31 -5.52 21.01", "H -1.12 -1.03 11.18", "H -3.76 0.74 15.01", "H -2.93 -0.26 13.80", "H -4.24 -2.28 14.55", "H -5.16 -1.28 15.68", "H -3.04 -0.64 16.88", "H -2.10 -1.65 15.78", "H -3.42 -3.68 16.60", "H -4.27 -2.64 17.74", "H -1.21 -3.05 17.64", "H -2.05 -2.01 18.79", "H -3.27 -3.99 19.74", "H -2.50 -5.04 18.55", "H -1.02 -3.40 20.69", "H -0.24 -4.43 19.48", "H -0.43 -5.65 21.66", "H -1.43 -6.46 20.43", "H -2.20 -5.42 21.66", "O -2.44 -4.57 12.00", "P -1.03 -4.70 12.67", "O -0.65 -6.17 12.75", "O 0.02 -3.85 11.87", "C -1.14 -3.87 14.26", "C 0.07 -4.15 15.16", "C -0.14 -5.37 16.06", "C 1.08 -5.67 16.93", "C 0.89 -6.88 17.83", "C 2.06 -7.13 18.79", "C 1.86 -8.35 19.69", "C 3.03 -8.60 20.64", "H -6.75 -4.08 11.12", "H -2.09 -4.17 14.75", "H -1.22 -2.80 14.01", "H 0.26 -3.26 15.79", "H 0.98 -4.28 14.55", "H -0.37 -6.26 15.45", "H -1.02 -5.20 16.71", "H 1.32 -4.78 17.55", "H 1.96 -5.83 16.28", "H -0.04 -6.76 18.42", "H 0.74 -7.78 17.20", "H 3.00 -7.25 18.20", "H 2.22 -6.23 19.42", "H 1.70 -9.24 19.06", "H 0.93 -8.21 20.27", "H 2.87 -9.49 21.26", "H 3.19 -7.74 21.31", "H 3.97 -8.75 20.08", "H -4.11 -2.57 11.15", "H -7.58 -5.43 13.49"]}, "run_times": ["rev-vdW-DF2 relaxation of a molecule in VASP, with the learned potential PET-MAD-S choosing the steps, 4 runs (31 atoms): 406 to 775 s each on 32 vCPUs (AMD EPYC).", "single points of a molecule in VASP, in rev-vdW-DF2, optB88-vdW, BEEF-vdW (31 atoms): 419 s on 32 vCPUs (AMD EPYC).", "single points of a molecule in VASP, in r²SCAN+rVV10 (31 atoms): 472 s on 32 vCPUs (AMD EPYC).", "search over packings with the learned potential PET-MAD-S and D3, 20 runs (74 to 142 atoms): 694 to 1,965 s each on 32 vCPUs (AMD EPYC, Intel Xeon).", "rev-vdW-DF2 relaxation in VASP, with the learned potential PET-MAD-S choosing the steps, 13 runs (63 to 142 atoms): 326 to 1,679 s each on 32 vCPUs (AMD EPYC, Intel Xeon).", "rev-vdW-DF2 relaxation in VASP, with the learned potential PET-MAD-S choosing the steps, 6 runs (32 to 48 atoms): 454 to 1,057 s each on 16 vCPUs (AMD EPYC).", "single points in VASP, in rev-vdW-DF2, optB88-vdW, BEEF-vdW, 4 runs (63 to 142 atoms): 321 to 2,434 s each on 32 vCPUs (AMD EPYC, Intel Xeon).", "single points in VASP, in r²SCAN+rVV10, 6 runs (32 to 142 atoms): 812 to 6,321 s each on 32 vCPUs (AMD EPYC, Intel Xeon).", "single points in VASP, in rev-vdW-DF2, with spin, 3 runs (63 to 142 atoms): 389 to 1,001 s each on 32 vCPUs (AMD EPYC).", "single points in VASP, in rev-vdW-DF2, optB88-vdW, BEEF-vdW, 2 runs (32 to 48 atoms): 647 to 1,532 s each on 16 vCPUs (AMD EPYC).", "search over packings with the learned potential PET-MAD-S and D3, 10 runs (45 to 63 atoms): 197 to 390 s each on 16 vCPUs (AMD EPYC, Intel Xeon)."]}